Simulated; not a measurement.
{"series": "The ideal strength of LiNbO3-type crystals in shear on (0 1 -1 2) along [0 -1 1 1]", "what_changes": "the crystal", "about": "These values are gathered from the members' own records, and the series may have further members that aren't given here. A pair of members is compared in the methods that have both. The methods disagree on it if two put it in opposite orders, each by more than any stated margin, and it's otherwise too close to tell if one is within that margin. Signs are counted likewise. A percentage is null where the mean size is within the margin. Agreement between methods doesn't show that they're right.", "quantities": [{"quantity": "the peak stress, in GPa", "methods_and_checks": ["The ideal strength is the first peak of the true stress against the engineering strain, along a path that keeps the cell's periodicity and the symmetry that the load leaves. It is an upper bound for a crystal with no defects, and real ones usually fail far below it. Each functional followed its own path in VASP 6.6.1 (a patched build), but any value of HSE06's is an estimate from a single point. On the cases calculated so far, the main method missed its check against published measurements, most of them taken from abstracts or at second hand: a crystal's lowest limit in shear differed from the stress at an indenter's first pop-in by 38% (1.9 GPa) at the median of 22 crystals, and was the higher in 12, and the order was right in 83% of the pairs whose measurements differ by over 30%."], "members": [{"member": "LiNbO3-type LiNbO3", "r2SCAN": 10.6, "PBEsol": 10.2, "RPBE": 5.34, "HSE06": 9.54}, {"member": "LiNbO3-type LiTaO3", "r2SCAN": 13.9, "PBEsol": 13.3, "RPBE": 8.42, "HSE06": 13.1}], "agreement": {"margin": 0.2, "all methods": {"on_each_member's_sign": {"agree": 2, "disagree": 0}, "on_each_pair's_order": {"agree": 1, "disagree": 0}}, "PBEsol against r2SCAN": {"on_each_member's_sign": {"agree": 2, "disagree": 0}, "on_each_pair's_order": {"agree": 1, "disagree": 0}, "mean_difference": -0.5, "mean_absolute_difference_as_percent_of_the_mean_size": 4.1, "mean_absolute_difference_in_changes_between_members_as_percent_of_their_mean_size": 6.1}, "RPBE against r2SCAN": {"on_each_member's_sign": {"agree": 2, "disagree": 0}, "on_each_pair's_order": {"agree": 1, "disagree": 0}, "mean_difference": -5.37, "mean_absolute_difference_as_percent_of_the_mean_size": 43.8, "mean_absolute_difference_in_changes_between_members_as_percent_of_their_mean_size": 6.7}, "HSE06 against r2SCAN": {"on_each_member's_sign": {"agree": 2, "disagree": 0}, "on_each_pair's_order": {"agree": 1, "disagree": 0}, "mean_difference": -0.93, "mean_absolute_difference_as_percent_of_the_mean_size": 7.6, "mean_absolute_difference_in_changes_between_members_as_percent_of_their_mean_size": 7.9}}}, {"quantity": "the strain at the peak, in per cent", "methods_and_checks": ["The ideal strength is the first peak of the true stress against the engineering strain, along a path that keeps the cell's periodicity and the symmetry that the load leaves. It is an upper bound for a crystal with no defects, and real ones usually fail far below it. Each functional followed its own path in VASP 6.6.1 (a patched build), but any value of HSE06's is an estimate from a single point. On the cases calculated so far, the main method missed its check against published measurements, most of them taken from abstracts or at second hand: a crystal's lowest limit in shear differed from the stress at an indenter's first pop-in by 38% (1.9 GPa) at the median of 22 crystals, and was the higher in 12, and the order was right in 83% of the pairs whose measurements differ by over 30%."], "members": [{"member": "LiNbO3-type LiNbO3", "r2SCAN": 16.6, "PBEsol": 15.8, "RPBE": 10.5}, {"member": "LiNbO3-type LiTaO3", "r2SCAN": 17.5, "PBEsol": 17.5, "RPBE": 12.9}], "agreement": {"margin": 2.0, "all methods": {"on_each_member's_sign": {"agree": 2, "disagree": 0}, "on_each_pair's_order": {"agree": 0, "disagree": 0, "too_close_to_tell": 1}}, "PBEsol against r2SCAN": {"on_each_member's_sign": {"agree": 2, "disagree": 0}, "on_each_pair's_order": {"agree": 0, "disagree": 0, "too_close_to_tell": 1}, "mean_difference": -0.4, "mean_absolute_difference_as_percent_of_the_mean_size": 2.3, "mean_absolute_difference_in_changes_between_members_as_percent_of_their_mean_size": null}, "RPBE against r2SCAN": {"on_each_member's_sign": {"agree": 2, "disagree": 0}, "on_each_pair's_order": {"agree": 0, "disagree": 0, "too_close_to_tell": 1}, "mean_difference": -5.35, "mean_absolute_difference_as_percent_of_the_mean_size": 31.4, "mean_absolute_difference_in_changes_between_members_as_percent_of_their_mean_size": null}}}]}